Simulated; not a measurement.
{"formula": "CaNb3Se6", "space_group": "P6_3/mcm", "property": "plasma frequency and Fermi velocity", "method": {"name": "r²SCAN", "program": "The DFT code and BoltzTraP2 26.3.1", "known_error": "In our tests on 28 metals, its plasma frequencies missed the measured ones by 13% in the median and were mostly too high, most of all in the magnets Fe and FeSn, at 1.7 and 2.6 times the measured."}, "notes": ["BoltzTraP2 interpolated the bands from 108 irreducible k-points. The sums over the Fermi surface are at 300 K, without spin–orbit coupling. The plasma frequency is Drude's, unscreened. All electrons are taken to have one mean free path λ, which isn't calculated. Correlations that make electrons heavier are left out."], "structure": {"cell": {"a": 6.074, "c": 14.845}, "sites": [["Ca", "2b", 0, 0, 0], ["Nb", "2a", 0, 0, 0.25], ["Nb", "4c", "1/3", "2/3", 0.25], ["Se", "12k", 0.3373, 0, 0.1388]], "relaxed_in": "r²SCAN", "starting_structure": "a guess, made by putting other elements into another crystal's structure, and relaxing or resizing it with learned potentials"}, "values": {"plasma_frequency_eV": 1.99, "rms_fermi_velocity_1e5_m_per_s": 2.96, "resistivity_times_mean_free_path_1e-16_ohm_m2": 37.1, "lowest_plasma_frequency_eV": 1.1, "highest_plasma_frequency_eV": 2.31, "resistivity_times_mean_free_path_along_best_axis_1e-16_ohm_m2": 27.5, "resistivity_times_mean_free_path_along_worst_axis_1e-16_ohm_m2": 120}, "ground_state": {"method": "r²SCAN", "program": "dft", "energy_above_hull_meV_per_atom": 0, "magnetic_order": "none"}, "notes_on_the_results": {"notes": ["The plasma frequency is 2.31 eV in the ab plane and 1.10 along c, with a root mean square of 1.99. On their own k-mesh, these sums have 0.41 states per eV and atom at the Fermi level.", "The resistivity times λ is 27.5 × 10⁻¹⁶ Ω m² in the ab plane and 120 along c, with a harmonic mean of 37.1."]}, "run_times": {"this_property": ["r²SCAN single point with band energies, 5 runs (20 atoms, 147 k-points): from 18 s (bands at 30 k-points) to 2.0 min (bands at 320 k-points) on 16 vCPUs (Intel Xeon), summing to 6.0 min.", "BoltzTraP2, band interpolation and Boltzmann transport, 3 runs (20 atoms, 6 bands): from 3 s (30 irreducible k-points) to 3 s (108 irreducible k-points) on 4 vCPUs (AMD EPYC), summing to 9 s.", "Together these used 97 vCPU-minutes."]}}